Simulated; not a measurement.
{"property": "segregation of a dopant, solute or vacancy to a planar fault", "host": "BP", "host_structure": "zinc-blende", "fault": "coherent twin boundary on (1 1 1)", "guest": "Zr on a site of B, at a charge of +1", "series": ["Guests on sites of B at the coherent twin boundary on (1 1 1) in zinc-blende BP"], "definition": "A segregation energy is that of the cell with the guest at a site, less that with it at the reference, 8.8 Å from the fault's middle. A negative one means that the fault binds the guest. The twin is a rotated one, which keeps the crystal's polarity. The cell has a uniform background of opposite charge, and no free carriers. The record is for this charge alone, which needn't be the stable one. The fault is polar: in r²SCAN an electron's potential energy steps by −0.045 eV across it, as the height rises towards the cation face. So a positive guest lies 0.045 eV higher anywhere above the fault, until free carriers screen the step. Its energies are shifted to count from the crystal on the other side, with the repeated cell's own field taken out. Every method takes r²SCAN's step, so they agree more than they otherwise would. ", "method": "r²SCAN in VASP 6.6.1, with plane waves and PAW, in a fixed periodic cell of 336 sites, in which the faults lie 18 Å apart and the guest 11.1 Å from its images. The learned potential PET-MAD, which knows no charge, relaxed 24 starts, with the guest or its neighbours pushed off each site. r²SCAN relaxed every atom, from each ideal site and from a form off it, and from six pushes of the guest or a neighbour, shaken and without symmetry. It took the PAW files P, B and Zr_sv, and our own optimiser moved the atoms. Any Bader charges are critic2's, on VASP's grid, and any moments are within the PAW spheres. The plane waves had a cutoff of 400 eV, with Gaussian smearing of 0.01 eV, and energies are taken to zero width. The k-mesh was 2×2×1, shifted off Γ. Each final structure was run with and without spin, unless it had closed shells and a gap of over 0.4 eV, and the lower state kept. HSE06 and PBEsol repeated the main sites as single points on r²SCAN's structures, at 400 and 400 eV. The structures were scaled by 0.998 for PBEsol, which brings the pure host to that functional's own volume. HSE06 began from r²SCAN's spin, at the one k-point (¼, ¼, ¼) and with a coarser grid for the orbitals, and its energies add r²SCAN's change from those to its own mesh and grid. There is no spin–orbit coupling, and no vibration or temperature. Neighbours are listed out to 2.39 Å, or to 1.22 times the nearest one's distance if that is more. The clean fault's and the perfect crystal's values are from smaller cells, with their own meshes and cutoffs. VASP's warning BRMIX is harmless where it comes from starting a charged cell with neutral atoms' densities.", "known_errors": "No segregation energy has been checked against a measurement. Wider or longer cells moved ten guests' energies by 0.003 eV (3%) on average, and at most by 0.019. A search with about three times the starts, and harder shakes, changed one of 32 cases drawn at random by over 0.01 eV: an interstitial H, by 0.08. None of those guests had a lone pair. Any checks and tests that are quoted were made in another program, our DFT code, on like cells. On 33 cases in semiconductors, the two programs' segregation energies differed on average by 0.005 eV (2%) in r²SCAN and 0.004 (2%) in HSE06, and at most by 0.04 of 1.5 eV.", "lowest_site_near_the_fault": {"height_ang": 1.65}, "sites": [{"height_ang": -0.99, "r2SCAN": {"without_the_guest": {"stacking": "hexagonal", "neighbours_ang": "3 P at 1.963, 1 P at 1.986"}, "neighbours_ang": "2 P at 2.338, 1 P at 2.345, 2 B at 2.595, 1 P at 2.728", "move_off_the_site_ang": 0.91, "bader_charge_e": 1.6, "gap_on_a_mesh_that_misses_the_band_edges_eV": 0.95}}, {"height_ang": 1.65, "r2SCAN": {"without_the_guest": {"stacking": "cubic", "neighbours_ang": "4 P at 1.963"}, "neighbours_ang": "3 P at 2.347, 2 B at 2.594, 1 B at 2.609, 1 P at 2.732", "move_off_the_site_ang": 0.89, "gap_on_a_mesh_that_misses_the_band_edges_eV": 1.2}}, {"height_ang": -3.61, "r2SCAN": {"without_the_guest": {"stacking": "cubic", "neighbours_ang": "4 P at 1.962"}, "neighbours_ang": "1 P at 2.325, 2 P at 2.331, 2 B at 2.594, 1 B at 2.620, 1 P at 2.716", "move_off_the_site_ang": 0.88, "bader_charge_e": 1.6, "gap_on_a_mesh_that_misses_the_band_edges_eV": 1.23}}, {"height_ang": 4.26, "r2SCAN": {"without_the_guest": {"stacking": "cubic", "neighbours_ang": "4 P at 1.962"}, "neighbours_ang": "3 P at 2.335, 3 B at 2.598, 1 P at 2.724", "move_off_the_site_ang": 0.89, "bader_charge_e": 1.6, "gap_on_a_mesh_that_misses_the_band_edges_eV": 1.21}}, {"height_ang": 6.88, "r2SCAN": {"without_the_guest": {"stacking": "cubic", "neighbours_ang": "4 P at 1.962"}, "neighbours_ang": "3 P at 2.336, 3 B at 2.599, 1 P at 2.723", "move_off_the_site_ang": 0.88, "bader_charge_e": 1.6, "gap_on_a_mesh_that_misses_the_band_edges_eV": 1.21}}, {"height_ang": -8.84, "role": "the reference", "stands_at_eV": 0.0, "r2SCAN": {"without_the_guest": {"stacking": "cubic", "neighbours_ang": "4 P at 1.962"}, "neighbours_ang": "3 P at 2.336, 3 B at 2.599, 1 P at 2.723", "move_off_the_site_ang": 0.88, "gap_on_a_mesh_that_misses_the_band_edges_eV": 1.2}}], "clean_fault_r2SCAN": {"energy_mJ_per_m2": 18.8, "expansion_along_the_normal_ang": 0.023, "volume_for_each_site_ang3": 11.65}, "perfect_crystal_r2SCAN": {"space_group": "F-43m (216)", "unstrained_cell_to_which_the_indices_refer": {"a_ang": 4.532, "b_ang": 4.532, "c_ang": 4.532, "alpha": 90.0, "beta": 90.0, "gamma": 90.0}, "bulk_modulus_at_fixed_shape_and_sites_GPa": 170, "unstrained_gap_on_its_own_denser_mesh_eV": 1.44}, "structures_r2SCAN": {"about": "The atoms are those nearest the guest, in Å from it, with z along the fault's normal.", "cell_ang": [[9.614, -5.551, 0.0], [0.0, 11.101, 0.0], [0.0, 0.0, 36.678]], "at_a_height_of_-0.99_ang": ["Zr 0.000 0.000 0.000", "P 1.995 0.183 -1.206", "P -1.995 0.183 -1.206", "P 0.000 -1.027 2.108", "B 1.651 1.969 -0.359", "B -1.651 1.969 -0.359", "P 0.000 -2.560 -0.944", "B 1.627 0.048 2.391", "B -1.627 0.048 2.391", "P 1.609 1.911 1.665", "P -1.609 1.911 1.665", "P 0.000 2.874 -1.024", "B 3.340 -0.856 -0.326", "B -3.340 -0.856 -0.326", "B 1.662 0.131 -3.091", "B -1.662 0.131 -3.090"], "at_the_reference": ["Zr 0.000 0.000 0.000", "P 2.004 0.202 -1.181", "P -2.004 0.202 -1.181", "P 0.000 -0.986 2.120", "B 1.659 1.973 -0.330", "B 0.000 0.990 2.403", "B -1.659 1.973 -0.330", "P 0.000 -2.563 -0.919", "P 1.624 1.909 1.677", "P -1.624 1.909 1.677", "P 0.000 2.875 -0.991", "B 3.334 -0.852 -0.293", "B -3.334 -0.853 -0.293", "B -1.684 -1.832 2.434", "B 1.684 -1.832 2.434", "B 1.659 0.135 -3.062", "B -1.659 0.135 -3.062"]}, "run_times": ["r²SCAN relaxation of the perfect crystal, in VASP (2 atoms): 55 s on 16 vCPUs (Intel Xeon).", "r²SCAN relaxation of a fault, with single points of it and of the perfect crystal, in VASP, 2 runs (28 to 52 atoms): 239 to 686 s each on 32 vCPUs (AMD EPYC, Intel Xeon).", "a search of a guest's sites and forms on the learned potential PET-MAD (336 atoms): 231 s on 16 vCPUs (Intel Xeon).", "r²SCAN runs of the wide cell without a guest, in VASP, 2 runs (336 atoms): 842 to 25,003 s each on 32 vCPUs (AMD EPYC).", "r²SCAN relaxation and single point of a guest at one site, in VASP, 48 runs (336 atoms): 3,987 to 25,541 s each on 32 vCPUs (AMD EPYC, Intel Xeon).", "HSE06 single points on r²SCAN's structures, in VASP, 3 runs (336 atoms): 3,179 to 3,380 s each on 32 vCPUs (AMD EPYC).", "PBEsol search for the perfect crystal's volume, in VASP (2 atoms): 14 s on 16 vCPUs (AMD EPYC).", "PBEsol single points on r²SCAN's structures, in VASP, 3 runs (336 atoms): 353 to 735 s each on 32 vCPUs (AMD EPYC, Intel Xeon)."]}